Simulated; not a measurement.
{"title": "Electromigration barriers: the Al adatom on OsAl(110)", "crystal": {"formula": "OsAl", "structure": "CsCl type", "space group": "Pm-3m (221)"}, "face": "A bare cut whose top atoms have shifted to the lowest form that was found within its own cell, 0.05 J/m² under the relaxed ideal cut in r²SCAN. The learned potentials PET-MAD and PET-OMat proposed such forms, and DFT relaxed their lowest few. Such a form can have a whole layer shifted, or two atoms exchanged. There was no search for a wider reconstruction or for segregation. It has Al and Os outermost. The face was chosen before that search, among relaxed ideal cuts. Of the 5 densest lattice planes that were compared, this had the lowest r²SCAN surface energy, as the mean of a cut's two sides.", "method": "Plane-wave PAW DFT, in a periodic supercell at 0 K, from structures that a learned potential proposed.", "no_result": "The clean face's cell of 80 atoms has an unstable vibration in r²SCAN, of 0.7i THz, so at 0 K it would distort, and its defects' energies aren't given. That is with 0.25 eV of smearing and k-points up to 0.26 Å⁻¹ apart. A slight instability can be an error of those or of the functional, and warmth can steady a real one.", "run_times": ["r²SCAN relaxation of the crystal, and its stresses in each functional, in the DFT code (2 atoms): 35 s on 16 vCPUs (AMD EPYC).", "r²SCAN relaxation of the clean face in the DFT code (10 atoms): 13 s on 16 vCPUs (Intel Xeon 6975P-C).", "r²SCAN relaxation (80 atoms): 88 s on 16 vCPUs (Intel Xeon).", "r²SCAN single point, with a search for lower electronic states, in the DFT code (80 atoms): 2,299 s on 16 vCPUs (Intel Xeon 6975P-C).", "PBEsol single point, with a search for lower electronic states, in the DFT code (80 atoms): 16 s on one H100.", "RPBE single point, with a search for lower electronic states, in the DFT code (80 atoms): 14 s on one H100.", "r²SCAN vibrations in the DFT code (80 atoms): 48 s on one H100."]}